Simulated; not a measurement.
{"material": "I4₁/amd HfSiO₄(101) on Pm-3m LaAlO₃(110)", "family": "junctions of semiconductors and insulators", "design": {"substrate": "LaAlO3 Pm-3m", "film": "HfSiO4", "fit": 1}, "method": "One abrupt interface between two stoichiometric slabs in vacuum, at 0 K, with the film strained to the substrate. Indices are on the axes of each space group's standard setting. Each crystal was relaxed beforehand in r²SCAN+rVV10 in VASP. The learned potential PET-MAD ranked its faces and endings, and with D3 chose the arrangement, and but for magnetic metals and some other magnets set the film's thinning and inner displacements and each slab's far face, which DFT holds as they are. r²SCAN+rVV10 in our DFT code (PAW, 480 eV, dipole correction) relaxed up to 6 Å on each side of the interface, and the same atoms of each slab alone, for up to three pairs of endings. The values are those of the pair with the highest work of separation less the cost of its two cuts, which is the potential's less what the bare slabs gain in DFT. Band edges are those of the unstrained bulk crystals in HSE06, plus any spin–orbit shift from r²SCAN in VASP, lined up by the atoms' potentials in each slab's middle, and followed to the interface along any field there.", "check_against_measurements": {"summary": "The valence offsets were compared with published measurements on 103 pairs, whatever face was measured, and the conduction offsets on 40, many of them derived from measured gaps. They were 0.91 and 0.93 eV off (root mean square). Half of the valence offsets were within 0.38 eV, but 19 missed by over 1 eV, and the worst by 3.9 eV. Sorted afterwards, those with a face that is said to be made neutral by a partly filled plane, or with a warning of a field, did no better than predicting no change, and those with a gap of over 6 eV were about 1.2 eV off. The work and the dipole are unchecked. About a fifth of the library was added after this comparison: most of its magnets, ordered alloys and semimetals, every crystal of over 24 atoms, and those with Pr, Nd or a noble gas.", "properties": {"valence offset": {"bar": "missed, with a mean error in a change of 0.92 eV, against a bar of 0.35 and 1.76 for predicting no change", "least_change_taken_as_resolved": "0.95 eV"}, "conduction offset": {"bar": "missed, with a mean error in a change of 0.70 eV, against a bar of 0.35 and 1.42 for predicting no change", "least_change_taken_as_resolved": "0.95 eV"}}}, "warnings": ["Nothing tests how far the two crystals would react in time, or whether this interface could be grown. Other faces, endings or oxygen contents can give very different values."], "caution": "Some of these results are doubtful; see the notes after them.", "substrate": {"formula": "LaAlO3", "space_group": "Pm-3m", "lattice_lengths_A": [3.775, 3.775, 3.775], "face": "(110)", "cells_in_the_ending": 1, "outer_planes_before_relaxing": "O, LaAlO at 1.3 Å, O₂ at 2.7 Å (the cut goes through a plane of O₂, and leaves it partly filled, with O)", "on_the_relaxed_bare_face": "each element's outermost atom lies at a depth of 0.0 Å for O, 0.9 Å for La and 1.1 Å for Al", "hse06_gap_eV": 4.87, "r2scan_rvv10_gap_without_spin_orbit_coupling_eV": 4.0, "spin_orbit_coupling_included": true, "bare_ionisation_energy_eV": 7.39, "bare_electron_affinity_eV": 2.53}, "film": {"formula": "HfSiO4", "space_group": "I4_1/amd", "lattice_lengths_A": [6.557, 6.557, 5.963], "face": "(101)", "cells_in_the_ending": 1, "outer_planes_before_relaxing": "Hf, O₃ at 0.4 Å, SiO at 1.1 Å, SiO at 2.2 Å", "on_the_relaxed_bare_face": "each element's outermost atom lies at a depth of 0.0 Å for O, 0.2 Å for Hf and 0.7 Å for Si", "note": "The lattice lengths are the unstrained crystal's, and the bare levels the strained film's.", "hse06_gap_eV": 7.29, "r2scan_rvv10_gap_without_spin_orbit_coupling_eV": 6.06, "spin_orbit_coupling_included": true, "bare_ionisation_energy_eV": 7.46, "bare_electron_affinity_eV": 0.17}, "fit": "2 cells of HfSiO₄(101) on 3 of LaAlO₃(110), with [010] along [1-11], in 60.5 Å² and 225 atoms; the film is strained by +4.3% and −0.3% in the plane and −1.7% along its normal", "values": {"valence_offset_eV": -0.73, "conduction_offset_eV": 1.69, "work_of_separation_J_per_m2": 1.74, "shortest_distance_across_A": 2.02, "interface_dipole_eV": -0.66, "alignment": "straddling (type I), with the lower conduction edge in LaAlO₃ and the higher valence edge in LaAlO₃"}, "standard_errors": {}, "definitions": {"valence_offset_eV": "The film's valence edge less the substrate's.", "conduction_offset_eV": "The film's conduction edge less the substrate's.", "work_of_separation_J_per_m2": "The energy to part the interface into two relaxed slabs, with the film still strained.", "shortest_distance_across_A": "The shortest distance between an atom of the substrate and one of the film.", "interface_dipole_eV": "How far joining raises the film's levels against the substrate's, from where a common vacuum level puts them."}, "search": ["the learned potential PET-MAD, with D3's dispersion, relaxed 32 placings, and has a work of separation of 1.86 J/m² for this one", "LaAlO₃ ends, before relaxing and in one cell of its face, in O, LaAlO at 1.3 Å, O₂ at 2.7 Å (the cut goes through a plane of O₂, and leaves it partly filled, with O)", "HfSiO₄ ends, before relaxing and in one cell of its face, in Hf, O₃ at 0.4 Å, SiO at 1.1 Å, SiO at 2.2 Å"], "other_endings": [], "bonding": "shortest distance across 2.02 Å (Hf–O, the film's atom first); contacts within 1.17 times their covalent radii and 0.7 Å of both atoms' shortest: Hf–O 3.3 per nm² at 2.02–2.08 Å, O–La 6.6 per nm² at 2.37–2.86 Å", "structure": {"cell_A": [[3.775, 5.338, 0.0], [-7.55, 5.338, 0.0], [0.0, 0.0, 53.76]], "symbols": "O La Al O O O La Al O O O La Al O O O La Al O O O La Al O O O La Al O O O La Al O O O La Al O O O La Al O O O La Al O O O La Al O O O La Al O O O La Al O O O La Al O O O La Al O O O La Al O O O La Al O O O La Al O O O La Al O O O La Al O O O La Al O O Hf O O O O Si Si O O O O Hf Hf O O O O Si Si O O O O Hf Hf O O O O Si Si O O O O Hf Hf O O O O Si Si O O O O Hf Hf O O O O Si Si O O O O Hf Hf O O O O Si Si O O O O Hf Hf O O O O Si Si O O O O Hf Hf O O O O Si Si O O O O Hf Hf O O O O Si Si O O O O Hf Hf O O O O Si Si O O O O Hf", "substrate_atoms": 105, "positions_from_the_learned_potential_A": [[-5.66, 4.32, 6.77], [-3.77, 10.61, 7.73], [-1.89, 8.16, 7.84], [-3.77, 7.87, 7.67], [-1.89, 6.62, 8.98], [-1.89, 9.23, 9.3], [-3.78, 7.99, 10.48], [-5.66, 5.34, 10.45], [0.0, 0.02, 10.45], [-5.66, 4.06, 11.86], [-1.89, 6.72, 11.75], [-3.77, 5.34, 13.13], [-1.89, 8.01, 13.13], [-3.77, 8.01, 13.13], [-1.89, 6.67, 14.46], [-5.66, 4.0, 14.46], [-3.77, 8.01, 15.8], [-1.89, 5.34, 15.8], [-3.77, 5.34, 15.8], [-1.89, 9.34, 17.13], [-1.89, 6.67, 17.13], [-3.77, 5.34, 18.47], [-1.89, 8.01, 18.47], [-3.77, 8.01, 18.47], [-1.88, 6.73, 19.84], [-5.65, 4.06, 19.74], [-3.78, 8.05, 21.1], [-1.89, 5.33, 21.1], [-3.75, 5.4, 21.11], [-1.73, 9.21, 22.3], [-1.84, 6.59, 22.65], [-3.69, 5.38, 23.83], [-1.89, 8.15, 23.71], [-3.74, 7.92, 23.86], [-5.55, 4.2, 24.91], [1.89, 4.32, 6.77], [0.0, 5.28, 7.73], [1.89, 2.82, 7.84], [0.0, 2.53, 7.67], [-5.66, 6.62, 8.98], [1.89, 3.9, 9.3], [-0.0, 2.65, 10.48], [1.89, 5.34, 10.45], [0.0, 5.36, 10.45], [1.89, 4.06, 11.86], [-5.66, 6.72, 11.75], [0.0, 0.0, 13.13], [1.89, 2.67, 13.13], [0.0, 2.67, 13.13], [-5.66, 6.67, 14.46], [1.89, 4.0, 14.46], [0.0, 2.67, 15.8], [-5.66, 5.34, 15.8], [0.0, 0.0, 15.8], [1.89, 4.0, 17.13], [-5.66, 6.67, 17.13], [0.0, 0.0, 18.47], [-5.66, 8.01, 18.47], [0.0, 2.67, 18.47], [-5.66, 6.72, 19.85], [1.89, 4.05, 19.75], [-0.01, 2.58, 21.15], [-5.66, 5.34, 21.18], [-3.77, 10.67, 21.08], [1.77, 3.91, 22.34], [-5.6, 6.6, 22.59], [-0.04, 0.09, 25.15], [1.9, 2.73, 23.64], [-0.04, 2.42, 23.87], [1.8, 3.9, 25.01], [-1.89, 4.32, 6.77], [-3.77, 5.28, 7.73], [-1.89, 2.82, 7.84], [0.0, 7.87, 7.67], [1.89, 6.62, 8.98], [-1.89, 3.9, 9.3], [-0.0, 7.99, 10.48], [-1.89, 5.34, 10.45], [-3.77, 5.36, 10.45], [-1.89, 4.06, 11.86], [-1.89, 1.38, 11.75], [0.0, 5.34, 13.13], [-1.89, 2.67, 13.13], [-3.77, 2.67, 13.13], [-1.89, 1.33, 14.46], [-1.89, 4.0, 14.46], [-0.0, 8.01, 15.8], [1.89, 5.34, 15.8], [0.0, 5.34, 15.8], [-1.89, 4.0, 17.13], [-1.89, 1.33, 17.13], [0.0, 5.34, 18.47], [-1.89, 2.67, 18.47], [-0.0, 8.01, 18.47], [-1.89, 1.37, 19.84], [-1.91, 4.07, 19.71], [0.01, 7.99, 21.05], [1.9, 5.33, 21.17], [-0.03, 5.35, 21.11], [-1.93, 3.87, 22.27], [1.76, 6.63, 22.58], [-0.04, 5.3, 23.76], [-1.91, 2.78, 23.72], [-0.02, 7.78, 24.17], [-1.89, 4.28, 24.73], [-1.79, 1.76, 46.81], [-0.41, 3.2, 46.99], [1.09, 5.31, 46.99], [-0.12, 0.58, 46.57], [-3.43, 2.91, 46.2], [-4.81, 3.89, 46.27], [-0.17, 0.61, 45.0], [-1.54, 1.58, 44.82], [-4.95, 4.0, 44.6], [-6.42, 6.51, 44.2], [-4.03, 9.87, 44.21], [-3.17, 2.73, 43.9], [-6.02, 4.76, 42.88], [1.03, 6.29, 42.53], [-1.33, 2.93, 42.52], [-4.2, 3.46, 42.26], [-0.09, 0.51, 41.76], [-1.41, 1.49, 41.76], [-4.38, 3.58, 40.66], [-5.7, 4.56, 40.67], [-1.58, 1.62, 40.16], [2.58, 4.14, 39.84], [1.21, 2.15, 39.88], [-7.27, 5.63, 39.57], [-2.65, 2.37, 38.51], [-3.07, 9.2, 38.24], [-5.46, 5.84, 38.21], [-0.78, 1.04, 37.92], [-4.22, 3.43, 37.42], [-5.54, 4.41, 37.43], [-0.96, 1.17, 36.32], [-2.28, 2.14, 36.33], [-5.72, 4.54, 35.82], [0.34, 1.72, 35.51], [2.74, 5.07, 35.54], [-3.85, 3.21, 35.24], [-6.78, 5.29, 34.17], [0.35, 6.78, 33.9], [-2.05, 3.43, 33.87], [-4.91, 3.96, 33.59], [-0.8, 1.02, 33.08], [-2.12, 1.99, 33.09], [-5.09, 4.09, 31.98], [-6.41, 5.06, 31.99], [-2.3, 2.11, 31.48], [1.91, 4.62, 31.23], [0.5, 2.64, 31.23], [-0.46, 0.8, 30.9], [-3.35, 2.88, 29.85], [-3.83, 9.7, 29.57], [-6.24, 6.36, 29.52], [-1.53, 1.6, 29.18], [-4.94, 4.01, 28.82], [-6.31, 4.92, 28.77], [-1.69, 1.72, 27.56], [-3.04, 2.69, 27.53], [-6.5, 4.96, 27.18], [-0.35, 2.22, 26.76], [1.91, 5.65, 26.79], [-4.7, 3.71, 26.74], [-3.67, 7.09, 46.81], [-2.3, 8.53, 46.99], [-4.57, 5.31, 46.99], [-2.01, 5.92, 46.57], [-5.31, 8.25, 46.2], [0.86, 3.89, 46.27], [-2.05, 5.95, 45.0], [-3.43, 6.92, 44.82], [0.71, 4.0, 44.6], [-0.75, 6.51, 44.2], [-2.14, 4.53, 44.21], [-5.05, 8.07, 43.9], [-0.36, 4.76, 42.88], [-4.63, 6.29, 42.53], [-3.22, 8.26, 42.52], [1.47, 3.46, 42.26], [-1.98, 5.85, 41.76], [-3.29, 6.83, 41.76], [1.29, 3.58, 40.66], [-0.04, 4.56, 40.67], [-3.47, 6.96, 40.16], [-3.08, 4.14, 39.84], [-0.68, 7.49, 39.88], [-1.61, 5.63, 39.57], [-4.53, 7.7, 38.51], [-1.18, 3.86, 38.24], [0.2, 5.84, 38.21], [-2.67, 6.38, 37.92], [1.44, 3.43, 37.42], [0.12, 4.41, 37.43], [-2.85, 6.51, 36.32], [-4.17, 7.48, 36.33], [-0.05, 4.54, 35.82], [-1.55, 7.06, 35.51], [-2.92, 5.07, 35.54], [1.81, 3.21, 35.24], [-1.12, 5.29, 34.17], [-5.31, 6.78, 33.9], [-3.93, 8.76, 33.87], [0.75, 3.96, 33.59], [-2.69, 6.36, 33.08], [-4.01, 7.33, 33.09], [0.57, 4.09, 31.98], [-0.75, 5.06, 31.99], [-4.17, 7.43, 31.48], [-3.76, 4.62, 31.2], [-1.4, 8.01, 31.19], [-2.34, 6.15, 30.88], [-5.24, 8.18, 29.86], [-1.93, 4.4, 29.52], [-0.55, 6.39, 29.52], [-3.44, 6.82, 29.15], [0.74, 3.99, 28.95], [-0.6, 4.95, 28.76], [-3.6, 6.96, 27.51], [-4.94, 7.99, 27.61], [-0.63, 4.97, 27.17], [-2.3, 7.61, 26.82], [-3.94, 5.64, 26.63], [0.98, 3.74, 26.86]], "relaxed_positions_A": [[-5.66, 4.32, 6.77], [-3.77, 10.61, 7.73], [-1.89, 8.16, 7.84], [-3.77, 7.87, 7.67], [-1.89, 6.62, 8.98], [-1.89, 9.23, 9.3], [-3.78, 7.99, 10.48], [-5.66, 5.34, 10.45], [0.0, 0.02, 10.45], [-5.66, 4.06, 11.86], [-1.89, 6.72, 11.75], [-3.77, 5.34, 13.13], [-1.89, 8.01, 13.13], [-3.77, 8.01, 13.13], [-1.89, 6.67, 14.46], [-5.66, 4.0, 14.46], [-3.77, 8.01, 15.8], [-1.89, 5.34, 15.8], [-3.77, 5.34, 15.8], [-1.89, 9.34, 17.13], [-1.89, 6.67, 17.13], [-3.77, 5.34, 18.47], [-1.89, 8.01, 18.47], [-3.77, 8.01, 18.47], [-1.88, 6.74, 19.86], [-5.65, 4.06, 19.75], [-3.78, 8.06, 21.11], [-1.89, 5.33, 21.11], [-3.75, 5.41, 21.13], [-1.72, 9.21, 22.32], [-1.83, 6.6, 22.67], [-3.7, 5.39, 23.81], [-1.89, 8.16, 23.73], [-3.74, 7.93, 23.88], [-5.55, 4.23, 24.91], [1.89, 4.32, 6.77], [0.0, 5.28, 7.73], [1.89, 2.82, 7.84], [0.0, 2.53, 7.67], [-5.66, 6.62, 8.98], [1.89, 3.9, 9.3], [-0.0, 2.65, 10.48], [1.89, 5.34, 10.45], [0.0, 5.36, 10.45], [1.89, 4.06, 11.86], [-5.66, 6.72, 11.75], [0.0, 0.0, 13.13], [1.89, 2.67, 13.13], [0.0, 2.67, 13.13], [-5.66, 6.67, 14.46], [1.89, 4.0, 14.46], [0.0, 2.67, 15.8], [-5.66, 5.34, 15.8], [0.0, 0.0, 15.8], [1.89, 4.0, 17.13], [-5.66, 6.67, 17.13], [0.0, 0.0, 18.47], [-5.66, 8.01, 18.47], [0.0, 2.67, 18.47], [-5.66, 6.73, 19.87], [1.89, 4.05, 19.77], [-0.01, 2.57, 21.15], [-5.66, 5.34, 21.19], [-3.78, 10.67, 21.1], [1.77, 3.91, 22.36], [-5.6, 6.6, 22.61], [-0.04, 0.1, 25.13], [1.9, 2.73, 23.66], [-0.04, 2.41, 23.9], [1.8, 3.9, 25.03], [-1.89, 4.32, 6.77], [-3.77, 5.28, 7.73], [-1.89, 2.82, 7.84], [0.0, 7.87, 7.67], [1.89, 6.62, 8.98], [-1.89, 3.9, 9.3], [-0.0, 7.99, 10.48], [-1.89, 5.34, 10.45], [-3.77, 5.36, 10.45], [-1.89, 4.06, 11.86], [-1.89, 1.38, 11.75], [0.0, 5.34, 13.13], [-1.89, 2.67, 13.13], [-3.77, 2.67, 13.13], [-1.89, 1.33, 14.46], [-1.89, 4.0, 14.46], [0.0, 8.01, 15.8], [1.89, 5.34, 15.8], [0.0, 5.34, 15.8], [-1.89, 4.0, 17.13], [-1.89, 1.33, 17.13], [0.0, 5.34, 18.47], [-1.89, 2.67, 18.47], [0.0, 8.01, 18.47], [-1.89, 1.38, 19.86], [-1.91, 4.06, 19.72], [0.01, 7.99, 21.06], [1.89, 5.33, 21.19], [-0.03, 5.35, 21.13], [-1.93, 3.87, 22.29], [1.75, 6.62, 22.63], [-0.05, 5.32, 23.79], [-1.91, 2.78, 23.75], [-0.03, 7.8, 24.24], [-1.89, 4.29, 24.76], [-1.78, 1.75, 46.82], [-0.4, 3.19, 46.99], [1.1, 5.31, 47.0], [-0.11, 0.58, 46.58], [-3.42, 2.91, 46.2], [-4.8, 3.89, 46.28], [-0.16, 0.61, 45.0], [-1.53, 1.58, 44.82], [-4.95, 4.0, 44.61], [-6.41, 6.51, 44.21], [-4.02, 9.86, 44.22], [-3.16, 2.73, 43.9], [-6.02, 4.75, 42.88], [1.04, 6.29, 42.53], [-1.32, 2.92, 42.53], [-4.19, 3.45, 42.27], [-0.08, 0.51, 41.76], [-1.4, 1.49, 41.77], [-4.37, 3.58, 40.66], [-5.69, 4.55, 40.67], [-1.58, 1.62, 40.17], [2.59, 4.14, 39.85], [1.22, 2.15, 39.89], [-7.26, 5.63, 39.58], [-2.64, 2.36, 38.52], [-3.06, 9.2, 38.24], [-5.45, 5.84, 38.22], [-0.77, 1.04, 37.93], [-4.21, 3.43, 37.42], [-5.53, 4.41, 37.43], [-0.95, 1.17, 36.33], [-2.27, 2.14, 36.33], [-5.71, 4.54, 35.83], [0.35, 1.72, 35.51], [2.75, 5.07, 35.55], [-3.84, 3.21, 35.24], [-6.77, 5.29, 34.18], [0.36, 6.78, 33.91], [-2.04, 3.42, 33.88], [-4.9, 3.96, 33.59], [-0.8, 1.01, 33.09], [-2.11, 1.99, 33.09], [-5.08, 4.09, 31.99], [-6.4, 5.06, 32.0], [-2.29, 2.11, 31.49], [1.93, 4.62, 31.24], [0.51, 2.64, 31.24], [-0.45, 0.8, 30.9], [-3.34, 2.88, 29.85], [-3.81, 9.69, 29.58], [-6.23, 6.35, 29.53], [-1.51, 1.59, 29.19], [-4.93, 4.0, 28.83], [-6.3, 4.92, 28.77], [-1.68, 1.72, 27.57], [-3.02, 2.69, 27.56], [-6.5, 4.96, 27.18], [-0.34, 2.22, 26.78], [1.91, 5.65, 26.79], [-4.69, 3.71, 26.73], [-3.67, 7.09, 46.82], [-2.29, 8.53, 46.99], [-4.56, 5.31, 47.0], [-2.0, 5.92, 46.58], [-5.31, 8.25, 46.2], [0.86, 3.89, 46.28], [-2.05, 5.94, 45.0], [-3.42, 6.91, 44.82], [0.72, 4.0, 44.61], [-0.75, 6.51, 44.21], [-2.14, 4.53, 44.22], [-5.05, 8.07, 43.9], [-0.35, 4.75, 42.88], [-4.62, 6.29, 42.53], [-3.21, 8.26, 42.53], [1.47, 3.45, 42.27], [-1.97, 5.85, 41.76], [-3.29, 6.82, 41.77], [1.29, 3.58, 40.66], [-0.03, 4.55, 40.67], [-3.46, 6.96, 40.17], [-3.07, 4.14, 39.85], [-0.67, 7.49, 39.89], [-1.6, 5.63, 39.58], [-4.53, 7.7, 38.52], [-1.17, 3.86, 38.24], [0.21, 5.84, 38.22], [-2.66, 6.38, 37.93], [1.45, 3.43, 37.42], [0.13, 4.41, 37.43], [-2.84, 6.5, 36.33], [-4.16, 7.48, 36.33], [-0.05, 4.54, 35.83], [-1.54, 7.06, 35.51], [-2.91, 5.07, 35.55], [1.82, 3.21, 35.24], [-1.11, 5.29, 34.18], [-5.3, 6.78, 33.91], [-3.93, 8.76, 33.88], [0.76, 3.96, 33.59], [-2.68, 6.35, 33.09], [-4.0, 7.33, 33.09], [0.58, 4.09, 31.99], [-0.74, 5.06, 32.0], [-4.17, 7.43, 31.48], [-3.75, 4.62, 31.21], [-1.4, 8.0, 31.2], [-2.34, 6.14, 30.87], [-5.23, 8.17, 29.87], [-1.92, 4.39, 29.54], [-0.54, 6.39, 29.53], [-3.42, 6.81, 29.16], [0.76, 4.0, 28.97], [-0.59, 4.95, 28.78], [-3.59, 6.96, 27.52], [-4.93, 7.99, 27.62], [-0.62, 4.95, 27.18], [-2.29, 7.61, 26.83], [-3.93, 5.64, 26.65], [0.99, 3.74, 26.87]], "largest_force_eV_per_A": 0.063}, "notes_on_the_results": {"warnings": ["LaAlO₃'s bare levels, and so the dipole, are those of its partly filled plane, and may be far from a real surface's. So may the line-up, where the crystals hardly bond.", "The joined cell has rearranged, moving an atom of La in LaAlO₃ by 1.3 Å, and another search could end elsewhere."]}, "run_times": ["structure search with the learned potential PET-MAD and D3 (225 atoms): 622 s on 16 vCPUs (Intel Xeon).", "r²SCAN+rVV10 potentials and edges of a bulk crystal in our DFT code, 2 runs (5 to 12 atoms): 4 to 7 s each on 16 vCPUs (AMD EPYC).", "HSE06 band edges of a bulk crystal in our DFT code, 2 runs (5 to 12 atoms): 5 to 29 s each on 16 vCPUs (AMD EPYC, Intel Xeon).", "r²SCAN+rVV10 relaxation of a slab in our DFT code, 3 runs (105 to 225 atoms): 72 to 1,561 s each on 16 vCPUs (AMD EPYC).", "r²SCAN+rVV10 single point of a slab in our DFT code, 3 runs (105 to 225 atoms): 37 to 267 s each on 16 vCPUs (AMD EPYC, Intel Xeon)."]}